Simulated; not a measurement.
{"property": "local vibrational modes of a defect", "host": "wurtzite GaN", "formula": "GaN", "defect": "Mg on a site of Ga paired with an interstitial Be", "symbol": "Mg_Ga–Be_i", "charge": "+1", "space_group_of_the_host": "P6_3mc", "series": ["Local modes of an interstitial Be paired with another defect, in wurtzite GaN", "Local modes of Mg_Ga–Be_i in wurtzite GaN, by charge", "Local modes of Mg_Ga–Be_i(+1) across hosts"], "method": "Every value is calculated by DFT, and not measured, in the plane-wave PAW program VASP 6.6.1, and is in the meta-GGA r²SCAN unless it's under another method's name. The cell has 72 sites, on the lattice of r²SCAN in our DFT code, with one mean-value k-point, a cutoff of 500 eV and the PAW files Be, Ga_d_GW, Mg and N_GW_new. Its charge has a uniform background, and its forces no correction for that. Each run began with a rough one in PBEsol, from neutral atoms, whose mismatch in charge can set off a BRMIX warning there. The form and spin that it starts from were the lowest at this charge in HSE06, in a search of many sites, shapes and spins in our DFT code, on an earlier build, in which this charge is stable for some Fermi levels. That leaves out states whose carrier spreads into the host's bands. Such a search misses a lower form in about 4% of cases. r²SCAN relaxed that start, and moved the light atom (Be#1) by ±0.02 Å along three axes. The other force constants began as the perfect supercell's in r²SCAN, with guessed springs for new bonds. Those that a local mode needs were then calculated, by further moves along it, until at least 95% of it lay along calculated moves. That analysis is by our own code. To compare methods, the screened hybrid HSE06 and the GGAs PBEsol and RPBE were each set to relax the defect in that cell, and to move it there along the highest of those modes, up to three (only the highest of a degenerate set), allowing for a small change in their shape. All keep that one lattice. Each method's own would change its values. There is no dispersion term, spin–orbit coupling, temperature or zero-point expansion of the lattice.", "lab_check": "For modes of heavier atoms, r²SCAN passed a check against 45 measured lines in semiconductors, with none in an oxide. It found no mode for one. Its harmonic values of the rest were 2.0% off on average and 9% at worst, and its changes between defects in one host were 8% off, with the right sign in 269 of the 270 that were over 3%. HSE06 was about 2% off, and PBEsol and RPBE 3 to 4% too low. Over both H and heavier atoms, 45 isotope shifts were 4.6% off. Most of the measured lines were read in abstracts, reviews and tables, and no mode in a gap of the host's bands was among them.", "known_error": "In 95 defects in oxides, nitrides and other crystals with wide gaps, a cell of about twice this size changed local modes by 0.5% on average and 2.6% at most, but for one that relaxed otherwise. A 2×2×2 k-mesh changed those of about 120 defects by 0.2% on average and 3% at most. Harder PAW files at 950 eV changed 115 defects' modes by 0.5% on average and 7% at most. Moving every atom changed three defects' by at most 0.2%. A mode near a band's edge can count as local in one cell and not in another, and one can be missed if it's weakly localised, above all in a gap, or if it lies mostly on a displaced neighbour. Under 1,000 cm⁻¹ HSE06's values, which come from its forces, are now and then rough. ", "definitions": "A local mode here lies outside the perfect crystal's phonon bands (over 1% above their top, or in a gap and 2.5% clear of them), and has at least 30% of its kinetic energy on the light atoms and their neighbours. The defect's other atoms may have modes of their own, which are given apart, and only where they were calculated and lie over 2% above the bands. The point group is that of the atoms within about 3 Å of the defect, to 0.05 Å. Modes that it makes degenerate are given as one, at their mean, since the cell's shape and its k-points can split them, and can lower the point group too. Wavenumbers are harmonic unless they're called anharmonic, and are for each element's commonest isotope. Whether a mode shows in infrared absorption or Raman scattering isn't calculated. A light atom's force constants and own wavenumbers are with every other atom held, along its three principal axes, and aren't lines of a spectrum. Its quartiles are those of the wavenumbers among which its kinetic energy along that axis is shared once all atoms move. Inside the host's bands these are rough, since they rest mostly on the perfect crystal's force constants, and are no sharp lines. A small v is a vacancy.", "structure_in_r²SCAN": {"shape": "One Be lies between the sites, with 3 N at 1.66 to 1.71 Å, 1 Mg at 2.26 Å and 4 Ga at 2.26 to 2.61 Å. One Mg lies on a 4-fold site of Ga, with 4 N at 1.95 to 2.11 Å and 1 Be at 2.26 Å. Those two atoms are 2.26 Å apart.", "point_group": "Cs", "atoms_Å": {"Be#1": "0.000 0.000 0.000", "N#2": "-1.393 -0.891 0.163", "N#3": "0.079 1.655 0.162", "N#4": "1.471 -0.848 0.179", "Ga#5": "0.024 -2.054 0.940", "Ga#6": "1.792 1.012 0.940", "Mg#7": "-1.771 1.029 0.962", "Ga#8": "-1.583 -0.949 -1.834", "Ga#9": "0.036 1.847 -1.837", "Ga#10": "-4.786 0.936 0.817", "Ga#11": "0.018 1.819 3.463", "Ga#12": "-3.187 1.845 -1.769", "N#13": "-3.307 1.909 0.136", "Ga#14": "-3.188 3.678 0.830", "Ga#15": "-1.566 -0.917 3.460"}, "largest_force_left_eV/Å": 0.008}, "electrons_in_r²SCAN": {"net_spin_μB": 0, "least_gap_within_one_spin_at_the_k_point_eV": 3.55, "energies_of_other_net_spins_above_it_unrelaxed_eV": {"2 μB": 3.51}}, "top_of_the_host's_phonon_bands_in_r²SCAN": "742 cm⁻¹, from the force constants of a perfect cell of 156 sites. Those lack the long-range field of the longest longitudinal optical waves, which may lie higher, or in a gap. Without that field a gap among the optical bands can also close, and a mode in it then isn't listed.", "local_modes": [{"r²SCAN_wavenumber_cm⁻¹": 860, "degeneracy": 1, "lies": "16% above the host's phonon bands", "shares_of_its_kinetic_energy": {"Be#1": 0.65, "N#2": 0.12, "N#3": 0.11}, "moves_for_a_longest_of_1": {"Be#1": "0.52 0.85 -0.01", "N#2": "-0.29 -0.18 0.04", "N#3": "-0.02 -0.33 -0.04", "N#4": "-0.03 -0.05 0.00", "Mg#7": "0.03 0.05 0.00", "N#13": "-0.03 -0.06 0.00"}, "changes_of_bonds_with_those_moves": {"Be#1–N#2": 1.24, "Be#1–N#3": -1.2, "Be#1–Ga#5": 0.81, "Be#1–Ga#6": -0.83, "Be#1–Ga#8": 0.64, "Be#1–Ga#9": -0.63}, "direction_of_Be#1's_move": "90° from the c axis", "by_method_cm⁻¹": {"r²SCAN": 860, "HSE06": 873, "PBEsol": 847, "RPBE": 862}, "methods'_range_as_%_of_their_mean": 3.0}, {"r²SCAN_wavenumber_cm⁻¹": 808, "degeneracy": 1, "lies": "9% above the host's phonon bands", "shares_of_its_kinetic_energy": {"Be#1": 0.59, "N#3": 0.07, "N#2": 0.07, "N#4": 0.06, "Mg#7": 0.04}, "moves_for_a_longest_of_1": {"Be#1": "-0.85 0.52 0.06", "N#2": "0.27 0.04 -0.03", "N#3": "0.10 -0.26 -0.03", "N#4": "0.23 -0.13 0.01", "Mg#7": "0.13 -0.07 -0.06", "N#13": "-0.12 0.04 -0.02"}, "changes_of_bonds_with_those_moves": {"Be#1–N#2": -0.69, "Be#1–N#3": -0.74, "Be#1–N#4": 1.25, "Be#1–Ga#5": 0.48, "Be#1–Ga#6": 0.44, "Be#1–Mg#7": -1.08, "Be#1–Ga#8": -0.3, "Be#1–Ga#9": -0.32}, "direction_of_Be#1's_move": "87° from the c axis", "by_method_cm⁻¹": {"r²SCAN": 808, "HSE06": 818, "PBEsol": 796, "RPBE": 810}, "methods'_range_as_%_of_their_mean": 2.7}, {"r²SCAN_wavenumber_cm⁻¹": 510, "degeneracy": 1, "lies": "in the gap between the host's phonon bands, from 342 to 538 cm⁻¹", "motion": "It's mostly a motion of other atoms, with under a tenth of its kinetic energy on Be#1.", "shares_of_its_kinetic_energy": {"N#2": 0.32, "N#3": 0.29, "N#4": 0.26, "Mg#7": 0.03}, "moves_for_a_longest_of_1": {"N#2": "0.33 -0.79 -0.51", "N#3": "-0.84 -0.08 0.45", "N#4": "0.42 0.80 0.05", "Ga#5": "-0.07 0.00 0.02", "Ga#6": "0.04 -0.06 -0.02", "Mg#7": "0.12 0.22 0.01", "Ga#8": "-0.01 0.03 0.06", "Ga#9": "0.03 0.01 -0.05"}, "by_method_cm⁻¹": {"r²SCAN": 510, "HSE06": 506, "PBEsol": 490, "RPBE": 503}, "methods'_range_as_%_of_their_mean": 3.9}, {"r²SCAN_wavenumber_cm⁻¹": 501, "degeneracy": 1, "lies": "in the gap between the host's phonon bands, from 342 to 538 cm⁻¹", "shares_of_its_kinetic_energy": {"Be#1": 0.25, "N#4": 0.18, "Mg#7": 0.15, "N#2": 0.09, "N#3": 0.07, "N#13": 0.06}, "moves_for_a_longest_of_1": {"Be#1": "0.19 -0.10 -0.98", "N#2": "0.25 0.07 -0.39", "N#3": "0.06 -0.22 -0.37", "N#4": "0.44 -0.28 -0.43", "Ga#5": "-0.02 -0.05 0.06", "Ga#6": "0.03 0.04 0.06", "Mg#7": "-0.36 0.21 0.24", "Ga#8": "0.03 0.02 0.05", "Ga#9": "0.00 -0.03 0.05", "Ga#10": "0.05 0.00 0.01", "N#13": "-0.31 0.20 -0.16", "Ga#14": "0.02 -0.05 0.00"}, "changes_of_bonds_with_those_moves": {"Be#1–N#4": 0.36, "Be#1–Ga#5": 0.39, "Be#1–Ga#6": 0.37, "Be#1–Mg#7": 1.09, "Be#1–Ga#8": -0.67, "Be#1–Ga#9": -0.68}, "direction_of_Be#1's_move": "13° from the c axis"}, {"r²SCAN_wavenumber_cm⁻¹": 476, "degeneracy": 1, "lies": "in the gap between the host's phonon bands, from 342 to 538 cm⁻¹", "shares_of_its_kinetic_energy": {"N#4": 0.4, "Be#1": 0.24, "N#3": 0.08, "N#2": 0.07, "Ga#5": 0.04, "Ga#6": 0.03}, "moves_for_a_longest_of_1": {"Be#1": "0.47 -0.30 0.78", "N#2": "0.36 0.05 0.20", "N#3": "0.06 -0.40 0.19", "N#4": "0.79 -0.48 0.39", "Ga#5": "-0.03 0.13 -0.07", "Ga#6": "-0.11 -0.03 -0.06", "Mg#7": "-0.12 0.08 0.08", "Ga#8": "-0.04 -0.04 -0.05", "Ga#9": "0.02 0.06 -0.05", "N#13": "-0.08 0.06 0.00"}, "changes_of_bonds_with_those_moves": {"Be#1–N#2": -0.15, "Be#1–N#3": -0.18, "Be#1–N#4": 0.32, "Be#1–Ga#5": -0.75, "Be#1–Ga#6": -0.69, "Be#1–Mg#7": 0.34, "Be#1–Ga#8": 0.8, "Be#1–Ga#9": 0.84}, "direction_of_Be#1's_move": "35° from the c axis", "isotopes_in_r²SCAN": [{"change": "¹⁵N in place of ¹⁴N at N#4", "wavenumber_cm⁻¹": 469, "shift_cm⁻¹": -6.9}]}, {"r²SCAN_wavenumber_cm⁻¹": 469, "degeneracy": 1, "lies": "in the gap between the host's phonon bands, from 342 to 538 cm⁻¹", "shares_of_its_kinetic_energy": {"N#2": 0.29, "N#3": 0.28, "Be#1": 0.15, "N#4": 0.08, "Ga#6": 0.05, "Ga#5": 0.04}, "moves_for_a_longest_of_1": {"Be#1": "-0.47 -0.74 -0.06", "N#2": "-0.75 -0.66 0.05", "N#3": "-0.19 -0.95 -0.08", "N#4": "-0.30 -0.44 -0.03", "Ga#5": "0.02 0.16 -0.06", "Ga#6": "0.14 0.10 0.07", "Mg#7": "0.04 0.09 -0.01", "Ga#8": "0.06 0.03 0.04", "Ga#9": "-0.01 0.05 -0.04"}, "changes_of_bonds_with_those_moves": {"Be#1–N#2": 0.2, "Be#1–N#3": -0.19, "Be#1–Ga#5": -0.82, "Be#1–Ga#6": 0.92, "Be#1–Ga#8": -0.67, "Be#1–Ga#9": 0.56}}, {"r²SCAN_wavenumber_cm⁻¹": 369, "degeneracy": 1, "lies": "in the gap between the host's phonon bands, from 342 to 538 cm⁻¹", "motion": "It's mostly a motion of other atoms, with under a tenth of its kinetic energy on Be#1.", "shares_of_its_kinetic_energy": {"Mg#7": 0.29, "Ga#12": 0.1, "Ga#14": 0.08, "Ga#15": 0.08, "Ga#10": 0.07, "Ga#11": 0.07, "N#13": 0.05, "Be#1": 0.02}, "moves_for_a_longest_of_1": {"Be#1": "-0.12 0.06 0.40", "N#2": "-0.12 0.05 -0.04", "N#3": "-0.10 0.07 -0.04", "N#4": "-0.06 0.04 0.07", "Ga#5": "0.04 -0.04 -0.01", "Mg#7": "-0.51 0.31 -0.80", "Ga#8": "-0.04 0.04 0.01", "Ga#10": "0.27 0.09 -0.06", "Ga#11": "0.22 0.09 0.16", "Ga#12": "0.07 -0.06 0.34", "N#13": "-0.43 0.25 -0.22", "Ga#14": "0.07 -0.29 -0.07", "Ga#15": "0.04 -0.24 0.18"}, "changes_of_bonds_with_those_moves": {"Be#1–Ga#8": 0.23, "Be#1–Ga#9": 0.24}, "isotopes_in_r²SCAN": [{"change": "²⁶Mg in place of ²⁴Mg at Mg#7", "wavenumber_cm⁻¹": 365, "shift_cm⁻¹": -4.1}]}, {"r²SCAN_wavenumber_cm⁻¹": 359, "degeneracy": 1, "lies": "in the gap between the host's phonon bands, from 342 to 538 cm⁻¹", "motion": "It's mostly a motion of other atoms, with under a tenth of its kinetic energy on Be#1.", "shares_of_its_kinetic_energy": {"Mg#7": 0.16, "Be#1": 0.05, "Ga#14": 0.05, "Ga#15": 0.04, "Ga#11": 0.04, "Ga#8": 0.03, "Ga#6": 0.03, "Ga#9": 0.03, "Ga#10": 0.03, "Ga#5": 0.03}, "moves_for_a_longest_of_1": {"Be#1": "-0.53 0.28 0.65", "N#2": "-0.33 0.10 0.23", "N#3": "-0.24 0.22 0.31", "N#4": "-0.28 0.12 -0.06", "Ga#5": "0.04 -0.24 0.03", "Ga#6": "0.19 0.11 0.14", "Mg#7": "-0.55 0.45 0.70", "Ga#8": "-0.10 -0.18 -0.18", "Ga#9": "0.04 0.21 -0.15", "Ga#10": "0.13 0.19 0.12", "Ga#11": "-0.15 -0.23 -0.11", "Ga#12": "-0.03 0.12 0.12", "N#13": "-0.12 0.03 -0.05", "Ga#14": "0.07 -0.31 0.01", "Ga#15": "0.06 0.30 -0.04"}, "changes_of_bonds_with_those_moves": {"Be#1–N#2": -0.12, "Be#1–N#4": 0.22, "Be#1–Ga#5": 0.23, "Be#1–Ga#6": 0.29, "Be#1–Mg#7": 0.11, "Be#1–Ga#8": 0.49, "Be#1–Ga#9": 0.52}, "isotopes_in_r²SCAN": [{"change": "²⁶Mg in place of ²⁴Mg at Mg#7", "wavenumber_cm⁻¹": 357, "shift_cm⁻¹": -2.2}]}], "light_atoms_in_r²SCAN": [{"atom": "Be#1", "neighbours_Å": {"N#2": 1.661, "N#3": 1.665, "N#4": 1.708, "Ga#5": 2.259, "Ga#6": 2.262, "Mg#7": 2.263, "Ga#8": 2.602, "Ga#9": 2.605}, "principal_axes": [{"axis": "-0.51 -0.86 0.00", "force_constant_eV/Å²": 19.1, "own_wavenumber_cm⁻¹": 758, "quartiles_cm⁻¹": [600, 860, 860]}, {"axis": "-0.86 0.51 0.03", "force_constant_eV/Å²": 16.5, "own_wavenumber_cm⁻¹": 706, "quartiles_cm⁻¹": [610, 810, 810]}, {"axis": "0.03 -0.01 1.00", "force_constant_eV/Å²": 8.33, "own_wavenumber_cm⁻¹": 501, "quartiles_cm⁻¹": [480, 500, 540]}]}], "bonds_by_method_Å": {"mean from Be#1 to N#2, N#3 and N#4": {"r²SCAN": 1.678, "HSE06": 1.678, "PBEsol": 1.686, "RPBE": 1.682}}, "host_crystal": {"primitive_cell_Å": ["3.1839 0.0000 0.0000", "-1.5920 2.7574 0.0000", "0.0000 0.0000 5.1846"], "supercell_matrices": {"72 sites": [[-2, 1, 1], [2, -1, 1], [3, 3, 1]]}}, "run_times": ["r²SCAN relaxation, force constants and local modes, in VASP, in the small cell (73 atoms): 7,868 s on 16 vCPUs (Intel Xeon).", "HSE06 relaxation and displacements, in VASP, in the small cell (73 atoms): 1,817 s on 32 vCPUs (AMD EPYC).", "PBEsol relaxation and displacements, in VASP, in the small cell (73 atoms): 638 s on 16 vCPUs (AMD EPYC).", "RPBE relaxation and displacements, in VASP, in the small cell (73 atoms): 717 s on 16 vCPUs (AMD EPYC).", "r²SCAN single point at another spin, in VASP, in the small cell (73 atoms): 248 s on 16 vCPUs (AMD EPYC)."]}